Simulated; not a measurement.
{"series": "Thermal ALD from Ru(CH2CHCHCH2)(PhEt) and O2 and then H2", "what_changes": "the film or its face", "about": "These values are gathered from the members' own records, and the series may have further members that aren't given here. A pair of members is compared in the methods that have both. The methods disagree on it if two put it in opposite orders, each by more than any stated margin, and it's otherwise too close to tell if one is within that margin. Signs are counted likewise. A percentage is null where the mean size is within the margin. Agreement between methods doesn't show that they're right.", "quantities": [{"quantity": "the lowest temperature at which the film grows, limited or not, in K", "methods_and_checks": ["Our own mean-field simulations of thermal ALD on one face of the film, every 25 °C from 50 to 650 °C, with rate constants from plane-wave DFT: rev-vdW-DF2's structures and vibrations, and each functional's single points. Doses are 10 Pa of the precursor for 2 s and 100 Pa of each co-reactant for 10 s. optB88-vdW is close kin to rev-vdW-DF2, and RPBE has no dispersion, which can give a molecule a false barrier to landing. The model has only the film's own surface and buries free carbon only where a quantity says so, so it can miss the decomposition that ends a real window. It assumes that by-products never return, so that an uphill cycle can run, that a dose of Si or B limits itself, and that just one layer of a compound film can react in a cycle, and mixes freely. It also assumes that H and a co-reactant's own species don't crowd the precursor's, though in DFT's layers they do. Many windows rest on that, so a note gives rev-vdW-DF2's value with shared crowding where it differs. Each cycle has its own list of steps, whose choice can change a carbon-bearing precursor's growth hundreds of times, and decide whether there is any. A full layer can jam, since a step's products need their whole size in it, which can give a false lack of growth. Growth can be very sensitive to those sizes: making one residue 7% smaller cut one cycle's a hundredfold, and giving fragments that differ only in H their own sizes, in place of one, moved some onsets by over 200 K, in several functionals alike. Growth counts as the film's where it's near its composition, the precursor doesn't go on depositing with its residues, and no one foreign solid stays favoured, with over one atom a nm² of its foreign elements on the face, through all the doses (in unlimited growth, the precursor's) of the last cycle, or of most of the last ones where they swing. One usually is after some dose, so a real film may be impure. Growth doesn't count as self-limited where a longer dose of the precursor, or of a co-reactant with Al or Zn, was found to raise the deposit steeply, to several layers. All four functionals put every checked deposition from a halide, a carbonyl or RuO4 too far uphill, by about half of its enthalpy's mean size, so a lack of growth, or etching, may be false even where they agree. This model missed our pass mark against published processes (70% of each outcome right, and temperatures within 50 K, better than guessing their median and 75% in order). So did an earlier version, whose cases guided its changes. It ran at its own doses, on flat faces, and is fitted to no case, but wasn't built blind to any. Growth counted, self-limited or not, at any temperature that the paper tried, unless one foreign solid stayed favoured. The figures are rev-vdW-DF2's. Its new cases are too few for a pass. Of 6 processes that grew the metal, it grew it in 3, but all of those are just old cases with one more dose. In 6 that grew an oxide or a nitride, it grew no metal, but nothing else either. For 7 precursors, its temperatures of decomposition were a mean 219 K from the published ones (42% of the absolute temperature; +162 K with its sign), or 120 K (23%; +40 K) if their carbon can become graphite, against 85 K for guessing their median. Many of the published ones are only upper bounds, and one is disputed. On the old cases, which are no test of the changes, it grew the metal in 19 of the 24 that did (RPBE in 4, and rev-vdW-DF2 in 2 if every adsorbate crowds every other), and wrongly in 3 of the 11 that didn't. It was off by 78 K (16%; +58 K) in 18 lowest reported temperatures of growth, against 47 K for guessing, and by 267 K (50%; +255 K) in 8 of decomposition, or 126 K (24%; +37 K) with graphite, against 86 K. Temperatures outside 50 to 650 °C count as those ends, and without graphite 9 of the 15 precursors didn't decompose below 650 °C. Most of the processes that grew the metal burn the ligands of Ru, Rh or Ir, and none confirms the model's growth from a chloride, or of a silicide or an aluminide. The model also missed our pass mark on published processes for Co, Cu, Ni, Pt, W and four nitrides, with no silicide or aluminide among them. They were listed beforehand, but the model was then changed after runs on closely related cycles, and a few weren't calculated. In rev-vdW-DF2 it grew the metal in 13 of 15 that did (7 if every adsorbate crowds every other, and 4 in RPBE), though two of those were only a Cu precursor's own decomposition. The count stayed at 13 until more of nitrogen's steps were added, which made it 14, but that came after these results had been seen, so the gain is no test. It grew the metal in just 2 of 12 more that had been set aside as poorer tests. It grew a conducting nitride in 2 of 10 that did, and only from 450 °C. Of 28 that gave an oxide, another nitride or nothing, it wrongly grew the conductor in 11 (4 with that crowding), and nothing in 14. With O₂ or O₃ as the only co-reactant, all 12 processes of Co, Cu, Ni and W really gave oxides, but it gave the metal in 7. It was off by a mean 122 K (23% of the absolute temperature; +89 K with its sign) in 11 lowest reported temperatures of growth, most of all on the nitrides, against 79 K for guessing their median. In 11 temperatures of decomposition, many only bounds and none on Cu or Ni, it was off by 264 K (51%; +264 K), or 135 K (26%; +84 K) with graphite, against 66 K. Those figures count as 650 °C the 2 that didn't grow below that, and the 7 that didn't decompose (1 with graphite)."], "members": [{"member": "Ru(0001)", "note": "With shared crowding, 898 K. At 300 °C rev-vdW-DF2 favours solid C after Ru(CH2CHCHCH2)(PhEt), by 1.11 eV an atom; and RuO2 after O2, by 0.68 eV an atom. The model keeps such atoms on top, for another dose to remove, so a real film may be less pure, or that solid. As the precursor lands, a ligand already lets go of much of its hold on the metal, so its binding includes that, and its first barriers aren't those of the whole molecule. Whether a search finds such a form is partly chance, and can make similar precursors' binding differ by over 2 eV. The precursor's carbon has no sink in the model's main runs, so any that stays shuts the face, and limits the growth by assumption. A lack of deposition by the precursor alone, or a window's upper end, is therefore no sign that it's stable. In the other limit, if its carbon can also become graphite with no barrier, which may be too easy, the precursor alone first goes on depositing at 200 °C in rev-vdW-DF2. Only bare C atoms and chains become graphite, so any other fragments can jam the face, and delay that by over 100 K. RuO2 leaves as fast as its vapour pressure in the model allows at 500 °C in RPBE. That rate is an upper bound, and the pressure can be several powers of ten off, so any etching, onset or end of growth there is unsure. Up to 400 °C the film is etched as RuO4 in only some functionals (375 to 400 °C in RPBE), so that may be their error.", "rev-vdW-DF2": 448.0, "r²SCAN+rVV10": 473.0, "optB88-vdW": 448.0, "RPBE": 473.0}, {"member": "Ru(10-11)", "note": "Perhaps lower in r²SCAN+rVV10 and optB88-vdW. With shared crowding, 523 K. At 275 °C rev-vdW-DF2 favours solid C after Ru(CH2CHCHCH2)(PhEt), by 0.58 eV an atom; and RuO2 after O2, by 0.70 eV an atom. The model keeps such atoms on top, for another dose to remove, so a real film may be less pure, or that solid. As the precursor lands, a ligand already lets go of much of its hold on the metal, so its binding includes that, and its first barriers aren't those of the whole molecule. Whether a search finds such a form is partly chance, and can make similar precursors' binding differ by over 2 eV. The precursor's carbon has no sink in the model's main runs, so any that stays shuts the face, and limits the growth by assumption. A lack of deposition by the precursor alone, or a window's upper end, is therefore no sign that it's stable. In the other limit, if its carbon can also become graphite with no barrier, which may be too easy, the precursor alone first goes on depositing at 400 °C in rev-vdW-DF2. Only bare C atoms and chains become graphite, so any other fragments can jam the face, and delay that by over 100 K. RuO3 leaves as fast as its vapour pressure in the model allows at 625 to 650 °C in r²SCAN+rVV10. That rate is an upper bound, and the pressure can be several powers of ten off, so any etching, onset or end of growth there is unsure. At 50 to 75 °C in rev-vdW-DF2; 75 and 125 to 175 °C in RPBE the cycles don't settle, but swing, and their mean is given. Such swings need the model's uniform layer, and may not be real. Near or below the simulated amounts of O*, DFT's layers rebuild the face or react, so their saturation is unsure, and a real face may go on reacting.", "rev-vdW-DF2": 398.0, "r²SCAN+rVV10": 323.0, "optB88-vdW": 323.0, "RPBE": 348.0}, {"member": "Ru(10-15)", "note": "Perhaps lower in optB88-vdW. With shared crowding, 523 K. The cycles already deposit from 373 K in RPBE (solid C), and only the favouring of that solid keeps this from counting. How much of it would form wasn't calculated. At 275 °C rev-vdW-DF2 favours solid C after Ru(CH2CHCHCH2)(PhEt), by 0.83 eV an atom; and RuO2 after O2, by 0.70 eV an atom. The model keeps such atoms on top, for another dose to remove, so a real film may be less pure, or that solid. At 175 °C in RPBE the deposit rises in step with the precursor's dose, though the precursor alone deposits almost nothing. That run has only the shared steps, and may crowd the precursor's own O, N or Si differently, so either result may be false. In the model all sites are alike, and each fragment and top has the best place that was found, so on this face every site can act as the step's edge, and the terraces have no paths of their own. As the precursor lands, a ligand already lets go of much of its hold on the metal, so its binding includes that, and its first barriers aren't those of the whole molecule. Whether a search finds such a form is partly chance, and can make similar precursors' binding differ by over 2 eV. The precursor's carbon has no sink in the model's main runs, so any that stays shuts the face, and limits the growth by assumption. A lack of deposition by the precursor alone, or a window's upper end, is therefore no sign that it's stable. In the other limit, if its carbon can also become graphite with no barrier, which may be too easy, the precursor alone first goes on depositing at 625 °C in rev-vdW-DF2. Only bare C atoms and chains become graphite, so any other fragments can jam the face, and delay that by over 100 K. RuO2 or RuO3 leaves as fast as its vapour pressure in the model allows at 550 to 650 °C in rev-vdW-DF2; 600 to 650 °C in r²SCAN+rVV10; 525 to 650 °C in optB88-vdW; 400 to 575 °C in RPBE. That rate is an upper bound, and the pressure can be several powers of ten off, so any etching, onset or end of growth there is unsure. Growth counts as self-limited at 100 to 175 °C in optB88-vdW, but may not be saturated, since at up to 100 K less the deposit rises steeply with a longer dose. Up to 400 °C the film is etched as RuO4 in only some functionals (300 to 400 °C in RPBE), so that may be their error.", "rev-vdW-DF2": 423.0, "r²SCAN+rVV10": 448.0, "optB88-vdW": 323.0, "RPBE": 448.0}], "agreement": {"margin": 25.0, "all methods but RPBE": {"on_each_member's_sign": {"agree": 3, "disagree": 0}, "on_each_pair's_order": {"agree": 1, "disagree": 0, "too_close_to_tell": 2}}, "all methods": {"on_each_member's_sign": {"agree": 3, "disagree": 0}, "on_each_pair's_order": {"agree": 1, "disagree": 0, "too_close_to_tell": 2}}, "r²SCAN+rVV10 against rev-vdW-DF2": {"on_each_member's_sign": {"agree": 3, "disagree": 0}, "on_each_pair's_order": {"agree": 1, "disagree": 0, "too_close_to_tell": 2}, "mean_difference": -8.33, "mean_absolute_difference_as_percent_of_the_mean_size": 9.9, "mean_absolute_difference_in_changes_between_members_as_percent_of_their_mean_size": 200.0}, "optB88-vdW against rev-vdW-DF2": {"on_each_member's_sign": {"agree": 3, "disagree": 0}, "on_each_pair's_order": {"agree": 1, "disagree": 0, "too_close_to_tell": 2}, "mean_difference": -58.3, "mean_absolute_difference_as_percent_of_the_mean_size": 13.8, "mean_absolute_difference_in_changes_between_members_as_percent_of_their_mean_size": 200.0}, "RPBE against rev-vdW-DF2": {"on_each_member's_sign": {"agree": 3, "disagree": 0}, "on_each_pair's_order": {"agree": 1, "disagree": 0, "too_close_to_tell": 2}, "mean_difference": 0.0, "mean_absolute_difference_as_percent_of_the_mean_size": 7.9, "mean_absolute_difference_in_changes_between_members_as_percent_of_their_mean_size": 150.0}}}, {"quantity": "the lowest temperature at which one dose of the precursor by itself leaves a C atom a nm² in broken ligands, in K", "methods_and_checks": ["Our own mean-field simulations of thermal ALD on one face of the film, every 25 °C from 50 to 650 °C, with rate constants from plane-wave DFT: rev-vdW-DF2's structures and vibrations, and each functional's single points. Doses are 10 Pa of the precursor for 2 s and 100 Pa of each co-reactant for 10 s. optB88-vdW is close kin to rev-vdW-DF2, and RPBE has no dispersion, which can give a molecule a false barrier to landing. The model has only the film's own surface and buries free carbon only where a quantity says so, so it can miss the decomposition that ends a real window. It assumes that by-products never return, so that an uphill cycle can run, that a dose of Si or B limits itself, and that just one layer of a compound film can react in a cycle, and mixes freely. It also assumes that H and a co-reactant's own species don't crowd the precursor's, though in DFT's layers they do. Many windows rest on that, so a note gives rev-vdW-DF2's value with shared crowding where it differs. Each cycle has its own list of steps, whose choice can change a carbon-bearing precursor's growth hundreds of times, and decide whether there is any. A full layer can jam, since a step's products need their whole size in it, which can give a false lack of growth. Growth can be very sensitive to those sizes: making one residue 7% smaller cut one cycle's a hundredfold, and giving fragments that differ only in H their own sizes, in place of one, moved some onsets by over 200 K, in several functionals alike. Growth counts as the film's where it's near its composition, the precursor doesn't go on depositing with its residues, and no one foreign solid stays favoured, with over one atom a nm² of its foreign elements on the face, through all the doses (in unlimited growth, the precursor's) of the last cycle, or of most of the last ones where they swing. One usually is after some dose, so a real film may be impure. Growth doesn't count as self-limited where a longer dose of the precursor, or of a co-reactant with Al or Zn, was found to raise the deposit steeply, to several layers. All four functionals put every checked deposition from a halide, a carbonyl or RuO4 too far uphill, by about half of its enthalpy's mean size, so a lack of growth, or etching, may be false even where they agree. This model missed our pass mark against published processes (70% of each outcome right, and temperatures within 50 K, better than guessing their median and 75% in order). So did an earlier version, whose cases guided its changes. It ran at its own doses, on flat faces, and is fitted to no case, but wasn't built blind to any. Growth counted, self-limited or not, at any temperature that the paper tried, unless one foreign solid stayed favoured. The figures are rev-vdW-DF2's. Its new cases are too few for a pass. Of 6 processes that grew the metal, it grew it in 3, but all of those are just old cases with one more dose. In 6 that grew an oxide or a nitride, it grew no metal, but nothing else either. For 7 precursors, its temperatures of decomposition were a mean 219 K from the published ones (42% of the absolute temperature; +162 K with its sign), or 120 K (23%; +40 K) if their carbon can become graphite, against 85 K for guessing their median. Many of the published ones are only upper bounds, and one is disputed. On the old cases, which are no test of the changes, it grew the metal in 19 of the 24 that did (RPBE in 4, and rev-vdW-DF2 in 2 if every adsorbate crowds every other), and wrongly in 3 of the 11 that didn't. It was off by 78 K (16%; +58 K) in 18 lowest reported temperatures of growth, against 47 K for guessing, and by 267 K (50%; +255 K) in 8 of decomposition, or 126 K (24%; +37 K) with graphite, against 86 K. Temperatures outside 50 to 650 °C count as those ends, and without graphite 9 of the 15 precursors didn't decompose below 650 °C. Most of the processes that grew the metal burn the ligands of Ru, Rh or Ir, and none confirms the model's growth from a chloride, or of a silicide or an aluminide. The model also missed our pass mark on published processes for Co, Cu, Ni, Pt, W and four nitrides, with no silicide or aluminide among them. They were listed beforehand, but the model was then changed after runs on closely related cycles, and a few weren't calculated. In rev-vdW-DF2 it grew the metal in 13 of 15 that did (7 if every adsorbate crowds every other, and 4 in RPBE), though two of those were only a Cu precursor's own decomposition. The count stayed at 13 until more of nitrogen's steps were added, which made it 14, but that came after these results had been seen, so the gain is no test. It grew the metal in just 2 of 12 more that had been set aside as poorer tests. It grew a conducting nitride in 2 of 10 that did, and only from 450 °C. Of 28 that gave an oxide, another nitride or nothing, it wrongly grew the conductor in 11 (4 with that crowding), and nothing in 14. With O₂ or O₃ as the only co-reactant, all 12 processes of Co, Cu, Ni and W really gave oxides, but it gave the metal in 7. It was off by a mean 122 K (23% of the absolute temperature; +89 K with its sign) in 11 lowest reported temperatures of growth, most of all on the nitrides, against 79 K for guessing their median. In 11 temperatures of decomposition, many only bounds and none on Cu or Ni, it was off by 264 K (51%; +264 K), or 135 K (26%; +84 K) with graphite, against 66 K. Those figures count as 650 °C the 2 that didn't grow below that, and the 7 that didn't decompose (1 with graphite)."], "members": [{"member": "Ru(0001)", "note": "Perhaps lower in rev-vdW-DF2, r²SCAN+rVV10, optB88-vdW and RPBE. As the precursor lands, a ligand already lets go of much of its hold on the metal, so its binding includes that, and its first barriers aren't those of the whole molecule. Whether a search finds such a form is partly chance, and can make similar precursors' binding differ by over 2 eV. The precursor's carbon has no sink in the model's main runs, so any that stays shuts the face, and limits the growth by assumption. A lack of deposition by the precursor alone, or a window's upper end, is therefore no sign that it's stable. In the other limit, if its carbon can also become graphite with no barrier, which may be too easy, the precursor alone first goes on depositing at 200 °C in rev-vdW-DF2. Only bare C atoms and chains become graphite, so any other fragments can jam the face, and delay that by over 100 K.", "rev-vdW-DF2": 323.0, "r²SCAN+rVV10": 323.0, "optB88-vdW": 323.0, "RPBE": 323.0}, {"member": "Ru(10-11)", "note": "Perhaps lower in rev-vdW-DF2, r²SCAN+rVV10, optB88-vdW and RPBE. As the precursor lands, a ligand already lets go of much of its hold on the metal, so its binding includes that, and its first barriers aren't those of the whole molecule. Whether a search finds such a form is partly chance, and can make similar precursors' binding differ by over 2 eV. The precursor's carbon has no sink in the model's main runs, so any that stays shuts the face, and limits the growth by assumption. A lack of deposition by the precursor alone, or a window's upper end, is therefore no sign that it's stable. In the other limit, if its carbon can also become graphite with no barrier, which may be too easy, the precursor alone first goes on depositing at 400 °C in rev-vdW-DF2. Only bare C atoms and chains become graphite, so any other fragments can jam the face, and delay that by over 100 K.", "rev-vdW-DF2": 323.0, "r²SCAN+rVV10": 323.0, "optB88-vdW": 323.0, "RPBE": 323.0}, {"member": "Ru(10-15)", "note": "Perhaps lower in rev-vdW-DF2, r²SCAN+rVV10, optB88-vdW and RPBE. At 175 °C in RPBE the deposit rises in step with the precursor's dose, though the precursor alone deposits almost nothing. That run has only the shared steps, and may crowd the precursor's own O, N or Si differently, so either result may be false. In the model all sites are alike, and each fragment and top has the best place that was found, so on this face every site can act as the step's edge, and the terraces have no paths of their own. As the precursor lands, a ligand already lets go of much of its hold on the metal, so its binding includes that, and its first barriers aren't those of the whole molecule. Whether a search finds such a form is partly chance, and can make similar precursors' binding differ by over 2 eV. The precursor's carbon has no sink in the model's main runs, so any that stays shuts the face, and limits the growth by assumption. A lack of deposition by the precursor alone, or a window's upper end, is therefore no sign that it's stable. In the other limit, if its carbon can also become graphite with no barrier, which may be too easy, the precursor alone first goes on depositing at 625 °C in rev-vdW-DF2. Only bare C atoms and chains become graphite, so any other fragments can jam the face, and delay that by over 100 K.", "rev-vdW-DF2": 323.0, "r²SCAN+rVV10": 323.0, "optB88-vdW": 323.0, "RPBE": 323.0}], "agreement": {"margin": 25.0, "all methods but RPBE": {"on_each_member's_sign": {"agree": 3, "disagree": 0}, "on_each_pair's_order": {"agree": 0, "disagree": 0, "too_close_to_tell": 3}}, "all methods": {"on_each_member's_sign": {"agree": 3, "disagree": 0}, "on_each_pair's_order": {"agree": 0, "disagree": 0, "too_close_to_tell": 3}}, "r²SCAN+rVV10 against rev-vdW-DF2": {"on_each_member's_sign": {"agree": 3, "disagree": 0}, "on_each_pair's_order": {"agree": 0, "disagree": 0, "too_close_to_tell": 3}, "mean_difference": 0.0, "mean_absolute_difference_as_percent_of_the_mean_size": 0.0, "mean_absolute_difference_in_changes_between_members_as_percent_of_their_mean_size": null}, "optB88-vdW against rev-vdW-DF2": {"on_each_member's_sign": {"agree": 3, "disagree": 0}, "on_each_pair's_order": {"agree": 0, "disagree": 0, "too_close_to_tell": 3}, "mean_difference": 0.0, "mean_absolute_difference_as_percent_of_the_mean_size": 0.0, "mean_absolute_difference_in_changes_between_members_as_percent_of_their_mean_size": null}, "RPBE against rev-vdW-DF2": {"on_each_member's_sign": {"agree": 3, "disagree": 0}, "on_each_pair's_order": {"agree": 0, "disagree": 0, "too_close_to_tell": 3}, "mean_difference": 0.0, "mean_absolute_difference_as_percent_of_the_mean_size": 0.0, "mean_absolute_difference_in_changes_between_members_as_percent_of_their_mean_size": null}}}, {"quantity": "the lowest temperature at which the precursor by itself goes on depositing if its carbon can also become graphite with no barrier, in K", "methods_and_checks": ["Our own mean-field simulations of thermal ALD on one face of the film, every 25 °C from 50 to 650 °C, with rate constants from plane-wave DFT: rev-vdW-DF2's structures and vibrations, and each functional's single points. Doses are 10 Pa of the precursor for 2 s and 100 Pa of each co-reactant for 10 s. optB88-vdW is close kin to rev-vdW-DF2, and RPBE has no dispersion, which can give a molecule a false barrier to landing. The model has only the film's own surface and buries free carbon only where a quantity says so, so it can miss the decomposition that ends a real window. It assumes that by-products never return, so that an uphill cycle can run, that a dose of Si or B limits itself, and that just one layer of a compound film can react in a cycle, and mixes freely. It also assumes that H and a co-reactant's own species don't crowd the precursor's, though in DFT's layers they do. Many windows rest on that, so a note gives rev-vdW-DF2's value with shared crowding where it differs. Each cycle has its own list of steps, whose choice can change a carbon-bearing precursor's growth hundreds of times, and decide whether there is any. A full layer can jam, since a step's products need their whole size in it, which can give a false lack of growth. Growth can be very sensitive to those sizes: making one residue 7% smaller cut one cycle's a hundredfold, and giving fragments that differ only in H their own sizes, in place of one, moved some onsets by over 200 K, in several functionals alike. Growth counts as the film's where it's near its composition, the precursor doesn't go on depositing with its residues, and no one foreign solid stays favoured, with over one atom a nm² of its foreign elements on the face, through all the doses (in unlimited growth, the precursor's) of the last cycle, or of most of the last ones where they swing. One usually is after some dose, so a real film may be impure. Growth doesn't count as self-limited where a longer dose of the precursor, or of a co-reactant with Al or Zn, was found to raise the deposit steeply, to several layers. All four functionals put every checked deposition from a halide, a carbonyl or RuO4 too far uphill, by about half of its enthalpy's mean size, so a lack of growth, or etching, may be false even where they agree. This model missed our pass mark against published processes (70% of each outcome right, and temperatures within 50 K, better than guessing their median and 75% in order). So did an earlier version, whose cases guided its changes. It ran at its own doses, on flat faces, and is fitted to no case, but wasn't built blind to any. Growth counted, self-limited or not, at any temperature that the paper tried, unless one foreign solid stayed favoured. The figures are rev-vdW-DF2's. Its new cases are too few for a pass. Of 6 processes that grew the metal, it grew it in 3, but all of those are just old cases with one more dose. In 6 that grew an oxide or a nitride, it grew no metal, but nothing else either. For 7 precursors, its temperatures of decomposition were a mean 219 K from the published ones (42% of the absolute temperature; +162 K with its sign), or 120 K (23%; +40 K) if their carbon can become graphite, against 85 K for guessing their median. Many of the published ones are only upper bounds, and one is disputed. On the old cases, which are no test of the changes, it grew the metal in 19 of the 24 that did (RPBE in 4, and rev-vdW-DF2 in 2 if every adsorbate crowds every other), and wrongly in 3 of the 11 that didn't. It was off by 78 K (16%; +58 K) in 18 lowest reported temperatures of growth, against 47 K for guessing, and by 267 K (50%; +255 K) in 8 of decomposition, or 126 K (24%; +37 K) with graphite, against 86 K. Temperatures outside 50 to 650 °C count as those ends, and without graphite 9 of the 15 precursors didn't decompose below 650 °C. Most of the processes that grew the metal burn the ligands of Ru, Rh or Ir, and none confirms the model's growth from a chloride, or of a silicide or an aluminide. The model also missed our pass mark on published processes for Co, Cu, Ni, Pt, W and four nitrides, with no silicide or aluminide among them. They were listed beforehand, but the model was then changed after runs on closely related cycles, and a few weren't calculated. In rev-vdW-DF2 it grew the metal in 13 of 15 that did (7 if every adsorbate crowds every other, and 4 in RPBE), though two of those were only a Cu precursor's own decomposition. The count stayed at 13 until more of nitrogen's steps were added, which made it 14, but that came after these results had been seen, so the gain is no test. It grew the metal in just 2 of 12 more that had been set aside as poorer tests. It grew a conducting nitride in 2 of 10 that did, and only from 450 °C. Of 28 that gave an oxide, another nitride or nothing, it wrongly grew the conductor in 11 (4 with that crowding), and nothing in 14. With O₂ or O₃ as the only co-reactant, all 12 processes of Co, Cu, Ni and W really gave oxides, but it gave the metal in 7. It was off by a mean 122 K (23% of the absolute temperature; +89 K with its sign) in 11 lowest reported temperatures of growth, most of all on the nitrides, against 79 K for guessing their median. In 11 temperatures of decomposition, many only bounds and none on Cu or Ni, it was off by 264 K (51%; +264 K), or 135 K (26%; +84 K) with graphite, against 66 K. Those figures count as 650 °C the 2 that didn't grow below that, and the 7 that didn't decompose (1 with graphite)."], "members": [{"member": "Ru(0001)", "note": "As the precursor lands, a ligand already lets go of much of its hold on the metal, so its binding includes that, and its first barriers aren't those of the whole molecule. Whether a search finds such a form is partly chance, and can make similar precursors' binding differ by over 2 eV. The precursor's carbon has no sink in the model's main runs, so any that stays shuts the face, and limits the growth by assumption. A lack of deposition by the precursor alone, or a window's upper end, is therefore no sign that it's stable. In the other limit, if its carbon can also become graphite with no barrier, which may be too easy, the precursor alone first goes on depositing at 200 °C in rev-vdW-DF2. Only bare C atoms and chains become graphite, so any other fragments can jam the face, and delay that by over 100 K.", "rev-vdW-DF2": 473.0, "r²SCAN+rVV10": 498.0, "optB88-vdW": 523.0, "RPBE": 448.0}, {"member": "Ru(10-11)", "note": "With shared crowding, 623 K. As the precursor lands, a ligand already lets go of much of its hold on the metal, so its binding includes that, and its first barriers aren't those of the whole molecule. Whether a search finds such a form is partly chance, and can make similar precursors' binding differ by over 2 eV. The precursor's carbon has no sink in the model's main runs, so any that stays shuts the face, and limits the growth by assumption. A lack of deposition by the precursor alone, or a window's upper end, is therefore no sign that it's stable. In the other limit, if its carbon can also become graphite with no barrier, which may be too easy, the precursor alone first goes on depositing at 400 °C in rev-vdW-DF2. Only bare C atoms and chains become graphite, so any other fragments can jam the face, and delay that by over 100 K.", "rev-vdW-DF2": 673.0, "r²SCAN+rVV10": 723.0, "optB88-vdW": 598.0, "RPBE": 498.0}, {"member": "Ru(10-15)", "note": "No temperature can be given in r²SCAN+rVV10. With shared crowding, 423 K. At 175 °C in RPBE the deposit rises in step with the precursor's dose, though the precursor alone deposits almost nothing. That run has only the shared steps, and may crowd the precursor's own O, N or Si differently, so either result may be false. In the model all sites are alike, and each fragment and top has the best place that was found, so on this face every site can act as the step's edge, and the terraces have no paths of their own. As the precursor lands, a ligand already lets go of much of its hold on the metal, so its binding includes that, and its first barriers aren't those of the whole molecule. Whether a search finds such a form is partly chance, and can make similar precursors' binding differ by over 2 eV. The precursor's carbon has no sink in the model's main runs, so any that stays shuts the face, and limits the growth by assumption. A lack of deposition by the precursor alone, or a window's upper end, is therefore no sign that it's stable. In the other limit, if its carbon can also become graphite with no barrier, which may be too easy, the precursor alone first goes on depositing at 625 °C in rev-vdW-DF2. Only bare C atoms and chains become graphite, so any other fragments can jam the face, and delay that by over 100 K.", "rev-vdW-DF2": 898.0, "optB88-vdW": 473.0, "RPBE": 473.0}], "agreement": {"margin": 25.0, "all methods but RPBE": {"on_each_member's_sign": {"agree": 3, "disagree": 0}, "on_each_pair's_order": {"agree": 1, "disagree": 2}}, "all methods": {"on_each_member's_sign": {"agree": 3, "disagree": 0}, "on_each_pair's_order": {"agree": 1, "disagree": 2}}, "optB88-vdW against rev-vdW-DF2": {"on_each_member's_sign": {"agree": 3, "disagree": 0}, "on_each_pair's_order": {"agree": 1, "disagree": 2}, "mean_difference": -150.0, "mean_absolute_difference_as_percent_of_the_mean_size": 26.9, "mean_absolute_difference_in_changes_between_members_as_percent_of_their_mean_size": 111.8}, "r²SCAN+rVV10 against rev-vdW-DF2": {"on_each_member's_sign": {"agree": 2, "disagree": 0}, "on_each_pair's_order": {"agree": 1, "disagree": 0}, "mean_difference": 37.5, "mean_absolute_difference_as_percent_of_the_mean_size": 6.5, "mean_absolute_difference_in_changes_between_members_as_percent_of_their_mean_size": 12.5}, "RPBE against rev-vdW-DF2": {"on_each_member's_sign": {"agree": 3, "disagree": 0}, "on_each_pair's_order": {"agree": 1, "disagree": 0, "too_close_to_tell": 2}, "mean_difference": -208.0, "mean_absolute_difference_as_percent_of_the_mean_size": 30.6, "mean_absolute_difference_in_changes_between_members_as_percent_of_their_mean_size": 94.1}}}, {"quantity": "the width of the film's window of self-limited growth up to 400 °C, in K (25 for each temperature in it)", "methods_and_checks": ["Our own mean-field simulations of thermal ALD on one face of the film, every 25 °C from 50 to 650 °C, with rate constants from plane-wave DFT: rev-vdW-DF2's structures and vibrations, and each functional's single points. Doses are 10 Pa of the precursor for 2 s and 100 Pa of each co-reactant for 10 s. optB88-vdW is close kin to rev-vdW-DF2, and RPBE has no dispersion, which can give a molecule a false barrier to landing. The model has only the film's own surface and buries free carbon only where a quantity says so, so it can miss the decomposition that ends a real window. It assumes that by-products never return, so that an uphill cycle can run, that a dose of Si or B limits itself, and that just one layer of a compound film can react in a cycle, and mixes freely. It also assumes that H and a co-reactant's own species don't crowd the precursor's, though in DFT's layers they do. Many windows rest on that, so a note gives rev-vdW-DF2's value with shared crowding where it differs. Each cycle has its own list of steps, whose choice can change a carbon-bearing precursor's growth hundreds of times, and decide whether there is any. A full layer can jam, since a step's products need their whole size in it, which can give a false lack of growth. Growth can be very sensitive to those sizes: making one residue 7% smaller cut one cycle's a hundredfold, and giving fragments that differ only in H their own sizes, in place of one, moved some onsets by over 200 K, in several functionals alike. Growth counts as the film's where it's near its composition, the precursor doesn't go on depositing with its residues, and no one foreign solid stays favoured, with over one atom a nm² of its foreign elements on the face, through all the doses (in unlimited growth, the precursor's) of the last cycle, or of most of the last ones where they swing. One usually is after some dose, so a real film may be impure. Growth doesn't count as self-limited where a longer dose of the precursor, or of a co-reactant with Al or Zn, was found to raise the deposit steeply, to several layers. All four functionals put every checked deposition from a halide, a carbonyl or RuO4 too far uphill, by about half of its enthalpy's mean size, so a lack of growth, or etching, may be false even where they agree. This model missed our pass mark against published processes (70% of each outcome right, and temperatures within 50 K, better than guessing their median and 75% in order). So did an earlier version, whose cases guided its changes. It ran at its own doses, on flat faces, and is fitted to no case, but wasn't built blind to any. Growth counted, self-limited or not, at any temperature that the paper tried, unless one foreign solid stayed favoured. The figures are rev-vdW-DF2's. Its new cases are too few for a pass. Of 6 processes that grew the metal, it grew it in 3, but all of those are just old cases with one more dose. In 6 that grew an oxide or a nitride, it grew no metal, but nothing else either. For 7 precursors, its temperatures of decomposition were a mean 219 K from the published ones (42% of the absolute temperature; +162 K with its sign), or 120 K (23%; +40 K) if their carbon can become graphite, against 85 K for guessing their median. Many of the published ones are only upper bounds, and one is disputed. On the old cases, which are no test of the changes, it grew the metal in 19 of the 24 that did (RPBE in 4, and rev-vdW-DF2 in 2 if every adsorbate crowds every other), and wrongly in 3 of the 11 that didn't. It was off by 78 K (16%; +58 K) in 18 lowest reported temperatures of growth, against 47 K for guessing, and by 267 K (50%; +255 K) in 8 of decomposition, or 126 K (24%; +37 K) with graphite, against 86 K. Temperatures outside 50 to 650 °C count as those ends, and without graphite 9 of the 15 precursors didn't decompose below 650 °C. Most of the processes that grew the metal burn the ligands of Ru, Rh or Ir, and none confirms the model's growth from a chloride, or of a silicide or an aluminide. The model also missed our pass mark on published processes for Co, Cu, Ni, Pt, W and four nitrides, with no silicide or aluminide among them. They were listed beforehand, but the model was then changed after runs on closely related cycles, and a few weren't calculated. In rev-vdW-DF2 it grew the metal in 13 of 15 that did (7 if every adsorbate crowds every other, and 4 in RPBE), though two of those were only a Cu precursor's own decomposition. The count stayed at 13 until more of nitrogen's steps were added, which made it 14, but that came after these results had been seen, so the gain is no test. It grew the metal in just 2 of 12 more that had been set aside as poorer tests. It grew a conducting nitride in 2 of 10 that did, and only from 450 °C. Of 28 that gave an oxide, another nitride or nothing, it wrongly grew the conductor in 11 (4 with that crowding), and nothing in 14. With O₂ or O₃ as the only co-reactant, all 12 processes of Co, Cu, Ni and W really gave oxides, but it gave the metal in 7. It was off by a mean 122 K (23% of the absolute temperature; +89 K with its sign) in 11 lowest reported temperatures of growth, most of all on the nitrides, against 79 K for guessing their median. In 11 temperatures of decomposition, many only bounds and none on Cu or Ni, it was off by 264 K (51%; +264 K), or 135 K (26%; +84 K) with graphite, against 66 K. Those figures count as 650 °C the 2 that didn't grow below that, and the 7 that didn't decompose (1 with graphite)."], "members": [{"member": "Ru(0001)", "note": "With shared crowding, 0 K. The precursor's own deposition leaves 50 K of rev-vdW-DF2's window if its carbon can also become graphite with no barrier. At 300 °C rev-vdW-DF2 favours solid C after Ru(CH2CHCHCH2)(PhEt), by 1.11 eV an atom; and RuO2 after O2, by 0.68 eV an atom. The model keeps such atoms on top, for another dose to remove, so a real film may be less pure, or that solid. As the precursor lands, a ligand already lets go of much of its hold on the metal, so its binding includes that, and its first barriers aren't those of the whole molecule. Whether a search finds such a form is partly chance, and can make similar precursors' binding differ by over 2 eV. The precursor's carbon has no sink in the model's main runs, so any that stays shuts the face, and limits the growth by assumption. A lack of deposition by the precursor alone, or a window's upper end, is therefore no sign that it's stable. In the other limit, if its carbon can also become graphite with no barrier, which may be too easy, the precursor alone first goes on depositing at 200 °C in rev-vdW-DF2. Only bare C atoms and chains become graphite, so any other fragments can jam the face, and delay that by over 100 K. RuO2 leaves as fast as its vapour pressure in the model allows at 500 °C in RPBE. That rate is an upper bound, and the pressure can be several powers of ten off, so any etching, onset or end of growth there is unsure. Up to 400 °C the film is etched as RuO4 in only some functionals (375 to 400 °C in RPBE), so that may be their error.", "rev-vdW-DF2": 250.0, "r²SCAN+rVV10": 225.0, "optB88-vdW": 250.0, "RPBE": 175.0}, {"member": "Ru(10-11)", "note": "With shared crowding, 175 K. The precursor's own deposition leaves 275 K of rev-vdW-DF2's window if its carbon can also become graphite with no barrier. At 275 °C rev-vdW-DF2 favours solid C after Ru(CH2CHCHCH2)(PhEt), by 0.58 eV an atom; and RuO2 after O2, by 0.70 eV an atom. The model keeps such atoms on top, for another dose to remove, so a real film may be less pure, or that solid. As the precursor lands, a ligand already lets go of much of its hold on the metal, so its binding includes that, and its first barriers aren't those of the whole molecule. Whether a search finds such a form is partly chance, and can make similar precursors' binding differ by over 2 eV. The precursor's carbon has no sink in the model's main runs, so any that stays shuts the face, and limits the growth by assumption. A lack of deposition by the precursor alone, or a window's upper end, is therefore no sign that it's stable. In the other limit, if its carbon can also become graphite with no barrier, which may be too easy, the precursor alone first goes on depositing at 400 °C in rev-vdW-DF2. Only bare C atoms and chains become graphite, so any other fragments can jam the face, and delay that by over 100 K. RuO3 leaves as fast as its vapour pressure in the model allows at 625 to 650 °C in r²SCAN+rVV10. That rate is an upper bound, and the pressure can be several powers of ten off, so any etching, onset or end of growth there is unsure. At 50 to 75 °C in rev-vdW-DF2; 75 and 125 to 175 °C in RPBE the cycles don't settle, but swing, and their mean is given. Such swings need the model's uniform layer, and may not be real. Near or below the simulated amounts of O*, DFT's layers rebuild the face or react, so their saturation is unsure, and a real face may go on reacting.", "rev-vdW-DF2": 300.0, "r²SCAN+rVV10": 300.0, "optB88-vdW": 375.0}, {"member": "Ru(10-15)", "note": "With shared crowding, 175 K. At 275 °C rev-vdW-DF2 favours solid C after Ru(CH2CHCHCH2)(PhEt), by 0.83 eV an atom; and RuO2 after O2, by 0.70 eV an atom. The model keeps such atoms on top, for another dose to remove, so a real film may be less pure, or that solid. At 175 °C in RPBE the deposit rises in step with the precursor's dose, though the precursor alone deposits almost nothing. That run has only the shared steps, and may crowd the precursor's own O, N or Si differently, so either result may be false. In the model all sites are alike, and each fragment and top has the best place that was found, so on this face every site can act as the step's edge, and the terraces have no paths of their own. As the precursor lands, a ligand already lets go of much of its hold on the metal, so its binding includes that, and its first barriers aren't those of the whole molecule. Whether a search finds such a form is partly chance, and can make similar precursors' binding differ by over 2 eV. The precursor's carbon has no sink in the model's main runs, so any that stays shuts the face, and limits the growth by assumption. A lack of deposition by the precursor alone, or a window's upper end, is therefore no sign that it's stable. In the other limit, if its carbon can also become graphite with no barrier, which may be too easy, the precursor alone first goes on depositing at 625 °C in rev-vdW-DF2. Only bare C atoms and chains become graphite, so any other fragments can jam the face, and delay that by over 100 K. RuO2 or RuO3 leaves as fast as its vapour pressure in the model allows at 550 to 650 °C in rev-vdW-DF2; 600 to 650 °C in r²SCAN+rVV10; 525 to 650 °C in optB88-vdW; 400 to 575 °C in RPBE. That rate is an upper bound, and the pressure can be several powers of ten off, so any etching, onset or end of growth there is unsure. Growth counts as self-limited at 100 to 175 °C in optB88-vdW, but may not be saturated, since at up to 100 K less the deposit rises steeply with a longer dose. Up to 400 °C the film is etched as RuO4 in only some functionals (300 to 400 °C in RPBE), so that may be their error.", "rev-vdW-DF2": 275.0, "r²SCAN+rVV10": 250.0, "optB88-vdW": 325.0, "RPBE": 0.0}]}]}